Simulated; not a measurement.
{"formula": "Ag2P2O7", "space_group": "C2/m", "property": "band gap", "method": {"name": "HSE06, without phonons or spin–orbit coupling", "program": "dft", "known_error": "We have no test on such magnets, and in our tests on 44 magnetic insulators of 3d metals HSE06 missed the measured gap by 0.7 eV on average."}, "notes": ["Whether the gap is direct is judged in the zone of the magnetic cell, which is twice as large as the crystal's primitive cell and folds its bands.", "The remaining notes are on the crystal's structure and ground state.", "r²SCAN can choose the wrong magnetic order, or give one to a crystal that really has none."], "caution": "The crystal's structure or ground state is in some doubt; see the notes after the results.", "values": {"band_gap_eV": 2.09, "gap_type": "indirect, but nearly direct", "least_direct_gap_eV": 2.11, "sizes_of_the_largest_moments_within_atomic_spheres_μB": {"Ag": 0.55}}, "structure": {"cell": {"a": 7.205, "b": 8.866, "c": 4.581, "beta": 107.91}, "sites": [["Ag", "4g", 0, 0.3053, 0], ["P", "4i", 0.1974, 0, 0.4163], ["O", "2c", 0, 0, 0.5], ["O", "4i", 0.3638, 0, 0.7247], ["O", "8j", 0.207, 0.1434, 0.2423]], "relaxed_in": "r²SCAN", "starting_structure": "a guess, made by putting other elements into another crystal's structure, and relaxing or resizing it with learned potentials"}, "ground_state": {"method": "r²SCAN", "program": "dft", "energy_above_hull_meV_per_atom": 9, "band_gap_eV": 0.7, "magnetic_order": "antiferromagnetic"}, "notes_on_the_results": {"notes": ["The remaining notes are on the crystal's structure and ground state.", "The crystal's relaxation began in space group C2/c with 22 atoms in the primitive cell, and ended within 0.03 Å of the higher symmetry of space group C2/m.", "The crystal lies 9 meV per atom above another structure of this formula, one built by analogy with a form of Pd₂P₂O₇, in space group C2/c."]}, "run_times": {"this_property": ["HSE06 single point with band energies (22 atoms, 45 k-points, bands at 10 k-points, spin-polarised): 46 s on 16 vCPUs (AMD EPYC)."]}}